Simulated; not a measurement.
{"property": "cleavage with guests", "host": "Si", "host_structure": "diamond-cubic", "plane": "(1 1 0)", "guest": "Ni between sites", "coverage": "1.19 per nm², which is 1 in 4 of the plane's own cells", "series": ["The cleavage of diamond-cubic Si on (1 1 0), with guests between sites, 1 in 4 cells", "The cleavage of diamond-cubic Si on (1 1 0), with Ni between sites"], "definition": "The guests lie in an ordered sheet at the cut. The work of separation is the energy to part the crystal at a cut, per unit area, and so is the sum of the two new faces' energies. The rigid one moves the two sides apart with no atom relaxed, and the traction is its slope with the opening. The relaxed work's change for each guest is the guest's energy on the new face less that in the crystal, which is the segregation energy in Rice and Wang's theory of embrittlement. A negative one weakens the crystal. The number of guests is fixed, as in a fast fracture, and every cell is neutral. The relaxed work takes them from their lowest form in the crystal to their lowest on a face, and the rigid one parts the crystal as it has relaxed around them. The rigid values are those of one cut. The cut one layer further along, or one that leaves the guests on the other half, can be weaker. Other defects of the same atoms in the crystal, such as a guest on a host atom's site, with that atom pushed out, weren't searched, and may be lower. The z axis is the plane's normal, so a slab's upper face is (1 1 0).", "method": "r²SCAN in VASP 6.6.1 (a patched build), on 72 sites that are 17.3 Å thick, in a cell of 9.42 × 9.42 Å at 71°, with about 12.5 Å of vacuum once they're apart. The learned potential PET-MAD ranked the plane's cuts, of which r²SCAN's lowest was taken, and searched the clean faces for a reconstruction in this cell. It then relaxed the guest from a grid over the faces and from just under them, and from the crystal's empty spheres and bonds near the cut, in 348 relaxations. r²SCAN relaxed the lowest forms, and every value and structure here is DFT's. In the crystal the plane's lattice and the cell's lean were held, and its height relaxed on the coarser mesh, so the traction at no opening isn't quite zero. Moments were tried with the guest in the crystal and on a face. Proposed forms in which a layer peels off, or a whole dense plane of a clean face slides onto other sites, were left out, since in a metastable crystal they begin another phase. The slab's middle, with 24 of its atoms, was held as in the crystal. The rest was relaxed on 8 k-points, and the energy is on 15 k-points, with Gaussian smearing of 0.1 eV and, where its faces differ, a dipole correction. A relaxation had that only if the slab has a gap and its two vacuum levels differ by over 1 eV. The closed cell has the same points in the plane, and its cut was opened by lengthening its third vector, with fewer points along that as it opens. All values are from plane waves to 600 eV and the PAW datasets Si and Ni_sv_GW. Stresses were corrected for the basis's Pulay stress. Moments, parallel on each face, were tried on the atoms that lose bonds, in the rigid cut and in any low slab with a gap under 0.6 eV. A magnetic state is given if it's over 4 meV lower, so where moments are just setting in, a traction can be too high by a few per cent of the peak. PBEsol and r²SCAN+rVV10 repeated the key energies, and the traction at r²SCAN's peak, as single points on its structures, strained to their own lattices, but for r²SCAN+rVV10, which is on r²SCAN's. HSE06 repeated the relaxed work on the unstrained structures and 3 k-points, with r²SCAN's change to the finer mesh added. The other functionals had the starting moments of r²SCAN's magnetic states, and tried no others. Bader's charges are from critic2. Its grid moves them by up to 0.03 e among the perfect crystal's like atoms, whose mean is given. In Si's buckled faces they make the raised atoms positive, though those are usually held to take the electrons, so they aren't a measure of how the dangling bonds are filled. Neighbours are listed out to 2.87 Å, or to 1.22 times the nearest one's distance if that is more, and gaps are those on the k-mesh. There is no spin–orbit coupling, zero-point motion or temperature.", "known_errors": "Values of this sort haven't been checked against measurements. In a few tests, a finer k-mesh, a thicker slab or single points in a second code, our DFT code, moved a guest's change in the relaxed work by about 0.01 eV, or under 1% of its cell's work. A harder search of 9 random cases moved none by over 0.01 eV. Those forms are included, but a face, or a guest on a site, may have a lower one too. The changes in the rigid work and the traction depend far more on the guest's form, and on how it lies to the cut: with N in AlN, two equally low forms give the first as 0.0 and −1.0 eV. ", "doubts": ["Some of these results are doubtful; see the notes after them."], "change_in_the_relaxed_work_eV_per_guest": {"r2SCAN": -1.46, "PBEsol": -1.49, "r2SCAN+rVV10": -1.4, "HSE06": -1.32}, "agreement_on_that_change": "The methods agree on the sign. They span 0.17 eV, or 12% of their mean size.", "change_in_the_relaxed_work_percent": {"r2SCAN": -8.0, "PBEsol": -8.9, "r2SCAN+rVV10": -7.2, "HSE06": -7.2}, "change_in_the_peak_traction_percent": {"r2SCAN": -3.8, "PBEsol": -2.9, "r2SCAN+rVV10": -3.6}, "agreement_on_the_traction's_change": "The methods agree on the sign. They span 0.9 percentage points, or 26% of their mean size.", "relaxed_work_of_separation_J_per_m2": {"with_guests": {"r2SCAN": 3.19, "PBEsol": 2.93, "r2SCAN+rVV10": 3.46, "HSE06": 3.25}, "clean": {"r2SCAN": 3.47, "PBEsol": 3.22, "r2SCAN+rVV10": 3.73, "HSE06": 3.5}}, "peak_traction_GPa": {"with_guests": {"r2SCAN": 24.6, "PBEsol": 23.7, "r2SCAN+rVV10": 25.1}, "clean": {"r2SCAN": 25.6, "PBEsol": 24.4, "r2SCAN+rVV10": 26.0}}, "cut": {"bonds_broken_in_the_cell": "8 Si–Si of 2.36 Å", "outermost_atoms": "8 Si on both faces", "gap_between_its_atomic_planes_ang": 1.92}, "perfect_crystal_r2SCAN": {"space_group": "Fd-3m (227)", "conventional_cell_to_which_the_indices_refer": {"a_ang": 5.44}, "gap_eV": 0.8, "atoms": [{"element": "Si", "neighbours_ang": "4 Si at 2.356", "bader_charge_e": 0.0}]}, "guest_in_the_crystal_r2SCAN": {"distance_from_the_cut's_middle_ang": 0.0, "neighbours_ang": "6 Si at 2.308", "bader_charge_e": -0.31, "expansion_along_the_normal_ang": 0.04, "gap_eV": 0.51, "starts_on_the_coarser_mesh": [{"start": "one of the search's", "ended": "as the one given"}, {"start": "one of the search's", "energy_eV": 0.02, "distance_from_the_cut's_middle_ang": 0.97, "neighbours_ang": "3 Si at 2.295, 3 Si at 2.331"}, {"start": "one of the search's", "energy_eV": 0.01, "distance_from_the_cut's_middle_ang": 0.96, "neighbours_ang": "3 Si at 2.289, 3 Si at 2.374"}, {"start": "a shake of the best", "energy_eV": 0.0}], "structure": {"cell_ang": [[7.693, -5.44, 0.0], [7.693, 5.44, 0.0], [-1.923, -2.72, 17.35]], "atoms_ang": ["Si 3.856 5.469 0.977", "Si 1.892 1.366 1.004", "Si 5.781 8.176 2.905", "Si 3.857 4.084 2.888", "Si 7.701 10.896 4.833", "Si 5.778 6.810 4.826", "Si 9.627 13.608 6.753", "Si 7.701 9.530 6.754", "Si 11.549 16.327 8.677", "Si 9.626 12.247 8.677", "Si 13.471 19.046 10.607", "Si 11.549 14.961 10.593", "Si 15.394 21.759 12.516", "Si 13.471 17.679 12.526", "Si 17.319 24.480 14.435", "Si 15.385 20.401 14.438", "Si 19.245 27.196 16.383", "Si 17.319 23.182 16.380", "Si 7.691 5.438 0.968", "Si 5.821 1.367 1.004", "Si 9.615 8.174 2.920", "Si 7.707 4.099 2.907", "Si 11.549 10.885 4.821", "Si 9.624 6.818 4.842", "Si 13.472 13.608 6.752", "Si 11.550 9.534 6.753", "Si 15.394 16.327 8.681", "Si 13.475 12.248 8.677", "Si 17.319 19.042 10.605", "Si 15.397 14.967 10.605", "Si 19.245 21.758 12.515", "Si 17.320 17.691 12.537", "Si 21.162 24.477 14.450", "Si 19.254 20.402 14.437", "Si 23.048 27.209 16.353", "Si 21.178 23.137 16.389", "Si 11.550 5.393 0.977", "Si 9.624 1.380 0.974", "Si 13.484 8.174 2.920", "Si 11.550 4.096 2.922", "Si 15.397 10.896 4.831", "Si 13.475 6.817 4.841", "Si 17.320 13.614 6.764", "Si 15.398 9.530 6.750", "Si 19.243 16.329 8.680", "Si 17.320 12.248 8.681", "Si 21.168 19.045 10.604", "Si 19.242 14.968 10.604", "Si 23.091 21.766 12.532", "Si 21.168 17.680 12.524", "Si 25.012 24.491 14.469", "Si 23.088 20.400 14.453", "Si 26.977 27.209 16.353", "Si 25.013 23.107 16.381", "Si 15.407 5.438 0.968", "Si 13.475 1.380 0.974", "Si 17.317 8.175 2.905", "Si 15.393 4.099 2.908", "Si 19.242 10.901 4.839", "Si 17.322 6.809 4.826", "Si 21.165 13.613 6.764", "Si 19.243 9.529 6.752", "Si 23.090 16.327 8.675", "Si 21.165 12.249 8.682", "Si 25.013 19.046 10.605", "Si 23.090 14.963 10.594", "Si 26.934 21.766 12.531", "Si 25.013 17.675 12.519", "Si 28.863 24.477 14.449", "Si 26.938 20.401 14.452", "Si 30.780 27.195 16.383", "Si 28.848 23.137 16.389", "Ni 19.243 2.048 0.004"]}}, "guest_on_a_face_r2SCAN": {"face": "upper", "height_over_the_host's_outermost_atom_ang": -1.28, "neighbours_ang": "1 Si at 2.284, 1 Si at 2.342, 1 Si at 2.439, 2 Si at 2.487, 2 Si at 2.514", "bader_charge_e": -0.27, "slab_gap_eV": 0.0, "work_function_eV": {"upper_face": 4.75, "lower_face": 5.18}, "starts_on_the_coarser_mesh": [{"start": "one of the search's", "ended": "as the one given"}, {"start": "one of the search's", "energy_eV": 0.14, "face": "upper", "height_over_the_host's_outermost_atom_ang": -1.34, "neighbours_ang": "2 Si at 2.305, 1 Si at 2.375, 1 Si at 2.399, 2 Si at 2.580, 1 Si at 2.808"}, {"start": "one of the search's", "energy_eV": 0.31, "face": "upper", "height_over_the_host's_outermost_atom_ang": -0.77, "neighbours_ang": "3 Si at 2.320, 2 Si at 2.485, 1 Si at 2.521, 1 Si at 2.718"}, {"start": "one of the search's", "energy_eV": 0.52, "face": "upper", "height_over_the_host's_outermost_atom_ang": -0.88, "neighbours_ang": "1 Si at 2.231, 2 Si at 2.314, 3 Si at 2.341"}, {"start": "one of the search's", "energy_eV": 0.0}, {"start": "a shake of the best", "energy_eV": 0.0}], "structure": {"cell_ang": [[7.693, -5.44, 0.0], [7.693, 5.44, 0.0], [0.0, 0.0, 27.9]], "atoms_ang": ["Si 3.845 5.846 6.767", "Si 1.922 1.514 6.060", "Si 5.769 8.135 8.123", "Si 3.845 4.036 8.191", "Si 7.693 10.892 10.102", "Si 5.769 6.816 10.082", "Si 9.617 13.600 12.020", "Si 7.693 9.520 12.020", "Si 11.540 16.320 13.943", "Si 9.617 12.240 13.943", "Si 13.463 19.040 15.867", "Si 11.540 14.960 15.867", "Si 15.421 21.760 17.835", "Si 13.460 17.638 17.749", "Si 17.252 24.492 19.739", "Si 15.643 20.766 20.002", "Si 19.354 26.985 22.124", "Si 17.089 22.594 21.123", "Si 7.693 5.845 6.766", "Si 5.769 1.516 6.066", "Si 9.615 8.135 8.122", "Si 7.693 4.038 8.193", "Si 11.539 10.893 10.102", "Si 9.617 6.817 10.081", "Si 13.463 13.600 12.020", "Si 11.540 9.520 12.020", "Si 15.387 16.320 13.943", "Si 13.463 12.240 13.943", "Si 17.310 19.040 15.867", "Si 15.387 14.960 15.867", "Si 19.232 21.744 17.756", "Si 17.317 17.728 17.839", "Si 20.655 23.996 19.829", "Si 19.359 20.416 19.699", "Si 22.976 27.112 22.378", "Si 21.332 23.466 22.072", "Si 11.538 5.846 6.766", "Si 9.615 1.515 6.063", "Si 13.463 8.137 8.127", "Si 11.539 4.036 8.189", "Si 15.386 10.896 10.104", "Si 13.462 6.813 10.083", "Si 17.310 13.600 12.020", "Si 15.387 9.520 12.020", "Si 19.233 16.320 13.943", "Si 17.310 12.240 13.943", "Si 21.157 19.040 15.867", "Si 19.233 14.960 15.867", "Si 23.096 21.765 17.801", "Si 21.158 17.626 17.744", "Si 25.085 24.584 19.793", "Si 22.999 20.339 19.695", "Si 27.131 27.712 21.132", "Si 25.259 22.671 21.120", "Si 15.385 5.846 6.767", "Si 13.462 1.513 6.062", "Si 17.309 8.136 8.125", "Si 15.386 4.036 8.190", "Si 19.232 10.892 10.101", "Si 17.309 6.814 10.082", "Si 21.157 13.600 12.020", "Si 19.233 9.520 12.020", "Si 23.080 16.320 13.943", "Si 21.157 12.240 13.943", "Si 25.003 19.040 15.867", "Si 23.080 14.960 15.867", "Si 26.909 21.734 17.835", "Si 25.017 17.714 17.783", "Si 28.846 24.369 19.668", "Si 26.844 20.505 19.876", "Si 30.721 27.531 21.209", "Si 28.891 22.760 21.377", "Ni 5.924 4.020 21.096"]}}, "clean_slab_r2SCAN": {"slab_gap_eV": 0.0, "work_function_eV": 5.16, "largest_move_from_the_crystal's_sites_ang": 0.65}, "rigid_opening_with_guests_r2SCAN": {"columns": ["opening_ang", "energy_J_per_m2", "traction_GPa", "gap_eV", "largest_moment_muB"], "rows": ["0 | 0.0 | -0.01 | 0.51 | –", "0.25 | 0.234 | 16.6 | 0.48 | –", "0.45 | 0.633 | 22.5 | 0.4 | –", "0.65 | 1.108 | 24.5 | 0.3 | –", "0.72 | 1.28 | 24.6 | 0.27 | –", "0.9 | 1.719 | 24.0 | 0.16 | –", "1.4 | 2.788 | 17.8 | 0.0 | –", "2.2 | 3.62 | 4.15 | 0.0 | 0.55", "apart | 3.855 | – | 0.0 | 0.64"]}, "rigid_opening_clean_r2SCAN": {"columns": ["opening_ang", "energy_J_per_m2", "traction_GPa", "gap_eV", "largest_moment_muB"], "rows": ["0 | 0.0 | 0.0 | 0.82 | –", "0.25 | 0.24 | 17.1 | 0.75 | –", "0.45 | 0.652 | 23.3 | 0.69 | –", "0.65 | 1.145 | 25.5 | 0.56 | –", "0.73 | 1.349 | 25.6 | 0.49 | –", "0.9 | 1.781 | 24.9 | 0.33 | –", "1.4 | 2.888 | 18.2 | 0.0 | –", "2.2 | 3.687 | 3.78 | 0.0 | 0.22", "apart | 3.897 | – | 0.0 | 0.24"]}, "notes_on_the_results": {"doubts": ["A trial of moments didn't converge, so a lower magnetic state may have been missed.", "From either of two starts, a single point for PBEsol's value kept under half the moments of the state that it repeats, so it may be another magnetic state's.", "Even in the plane's own cell, the clean faces are a reconstruction that the search found, and which may need heat to form. Relaxed as they were cut, their work without spin is 0.48 J/m², or 14%, higher."]}, "run_times": ["r²SCAN relaxation of the crystal, in VASP (2 atoms): 70 s on 16 vCPUs (AMD EPYC).", "a search of cuts and their faces on the learned potential PET-MAD (18 atoms): 143 s on 16 vCPUs (AMD EPYC).", "r²SCAN relaxation of a slab, in VASP, 5 runs (18 atoms): 168 to 2,052 s each on 16 vCPUs (AMD EPYC).", "r²SCAN trial of moments, in VASP (18 atoms): 282 s on 16 vCPUs (AMD EPYC).", "r²SCAN relaxation of a slab, from a shake, in VASP (18 atoms): 363 s on 16 vCPUs (AMD EPYC).", "a search of faces in a wider cell on the learned potential PET-MAD (72 atoms): 863 s on 16 vCPUs (AMD EPYC).", "r²SCAN relaxation of a slab, in VASP, 12 runs (72 to 73 atoms): 643 to 6,889 s each on 32 vCPUs (AMD EPYC, Intel Xeon).", "r²SCAN trial of moments, in VASP, 15 runs (72 to 73 atoms): 2,137 to 7,368 s each on 32 vCPUs (AMD EPYC, Intel Xeon).", "r²SCAN relaxation of a slab, from a shake, in VASP, 2 runs (72 to 73 atoms): 2,056 to 6,087 s each on 32 vCPUs (AMD EPYC, Intel Xeon).", "a search of a guest's sites on the learned potential PET-MAD (72 atoms): 696 s on 16 vCPUs (AMD EPYC).", "r²SCAN single point of the closed cell, in VASP, 5 runs (72 to 73 atoms): 142 to 1,461 s each on 32 vCPUs (AMD EPYC, Intel Xeon).", "r²SCAN single point of a slab, in VASP, 6 runs (72 to 73 atoms): 518 to 27,315 s each on 32 vCPUs (AMD EPYC, Intel Xeon).", "r²SCAN single point of a partly opened cut, in VASP, 14 runs (72 to 73 atoms): 776 to 28,816 s each on 32 vCPUs (AMD EPYC, Intel Xeon).", "PBEsol relaxation of the crystal, in VASP (2 atoms): 32 s on 16 vCPUs (AMD EPYC).", "PBEsol single point of the closed cell, in VASP, 2 runs (72 to 73 atoms): 592 to 657 s each on 32 vCPUs (Intel Xeon).", "PBEsol single point of a slab, in VASP, 6 runs (72 to 73 atoms): 436 to 4,008 s each on 32 vCPUs (AMD EPYC, Intel Xeon).", "PBEsol single point of a partly opened cut, in VASP, 2 runs (72 to 73 atoms): 519 to 2,457 s each on 32 vCPUs (AMD EPYC).", "r²SCAN+rVV10 single point of the closed cell, in VASP, 2 runs (72 to 73 atoms): 490 to 1,228 s each on 32 vCPUs (AMD EPYC, Intel Xeon).", "r²SCAN+rVV10 single point of a slab, in VASP, 4 runs (72 to 73 atoms): 1,702 to 11,657 s each on 32 vCPUs (AMD EPYC, Intel Xeon).", "r²SCAN+rVV10 single point of a partly opened cut, in VASP, 2 runs (72 to 73 atoms): 1,199 to 1,238 s each on 32 vCPUs (Intel Xeon).", "HSE06 single point of the closed cell, in VASP, 2 runs (72 to 73 atoms): 1,083 to 2,531 s each on 32 vCPUs (AMD EPYC).", "HSE06 single point of a slab, in VASP, 2 runs (72 to 73 atoms): 1,965 to 5,445 s each on 32 vCPUs (AMD EPYC, Intel Xeon).", "a search of a guest's sites under the faces on the learned potential PET-MAD, 2 runs (72 atoms): 75 to 80 s each on 16 vCPUs (AMD EPYC, Intel Xeon).", "a search of a guest's sites in the crystal on the learned potential PET-MAD (72 atoms): 216 s on 16 vCPUs (Intel Xeon).", "r²SCAN relaxation of the crystal with its guest, in VASP, 4 runs (73 atoms): 2,410 to 9,472 s each on 32 vCPUs (AMD EPYC, Intel Xeon).", "r²SCAN relaxation of the crystal with its guest, from a shake, in VASP (73 atoms): 2,863 s on 32 vCPUs (AMD EPYC)."]}